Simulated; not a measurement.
{"reaction": "TaH2(CH3)Cl2 + BH3 → TaH3Cl2 + BH2CH3", "what": "Exchange of ligands in the gas: CH3 on Ta changes places with H on the B of BH3.", "about": "One reaction of two uncharged molecules in the gas. The first is a precursor for atomic layer or chemical vapour deposition, a fragment of one or the product of its earlier exchanges, and the other a co-reactant, etchant, by-product or radical that it may meet. Such reactions run where doses overlap, and are only analogues of those on a surface. The reaction was listed by rule, so the same pair may react faster in another way, and its molecules may never have been made. Each is taken as a monomer, though some, such as BH3 and many of Al's, dimerise. Formulas show which atoms are joined, and no multiple bonds.", "method": {"program": "PySCF 2.15.1, in Gaussian basis sets with density fitting. Elements beyond Kr have scalar-relativistic core potentials, and lighter ones no relativity.", "search": "The learned potential OrbMol-v2 searched each molecule's shapes, conformers and spins. It sought the path from random guesses with the bonds half made, and by drawing the free molecules together, and followed each saddle down on both sides. Isomers of one complex are taken to interconvert freely.", "structures": "The lowest few forms of each molecule and the lowest path's saddles were relaxed in ωB97X-D3(BJ), in def2-TZVP with def2-SVP on C and H. So were that path's intermediates, and the reactants' complex and the deepest one where the potential binds them by over 34 kJ/mol, in one whole spin. That functional also gave the harmonic vibrations (by finite differences), the dipoles, the Mayer bond orders and the Hirshfeld charges, whose free atoms are spherical, spin-restricted Hartree–Fock ones.", "energies": "Single points on those structures in def2-TZVPD, with no counterpoise correction. ωB97M-V is the main method, and each molecule has the spin that is lowest in it. Open shells are unrestricted, and so is a singlet saddle, pair's complex or molecule with a partly filled d shell, where ωB97X-D3(BJ) finds that lower. Those states were tested for stability only in that functional, from which the others start. The d⁰ molecules of Cr, Ru and Os were tested too, unless a doubt says otherwise, but are taken as open shells only where all four functionals prefer that by 8 kJ/mol or more, since exact exchange favours it. Other singlet molecules are restricted and untested. r²SCAN has no exact exchange, and usually puts barriers too low. Spin–orbit coupling is left out, but for the levels of free O, OH and halogen atoms, which are from separate first-order PBE0 runs in our DFT code.", "CCSD(T)": "On restricted Hartree–Fock orbitals with a frozen core, in def2-TZVPP, plus MP2's change on going to def2-QZVPP. It isn't extrapolated to a complete basis. Transition metals' outer s and p shells, and the d shells of Ga to Br and In to I, are correlated in these valence bases with no counterpoise correction, which overbinds their saddles and complexes (by up to 26 kJ/mol, or 39%, in a few tests in MP2).", "thermal_terms": "Ideal gases at 1 bar, of rigid rotors with unscaled harmonic vibrations, each in one conformer. The entropy of modes under about 100 cm⁻¹ is damped by Grimme's formula. All the methods share these terms.", "rates": "Transition-state theory from the free reactants over each saddle, with Eckart's tunnelling. That is in series with their meeting, as hard spheres 5 Å across, and with the products' parting, by detailed balance with such a meeting (or for a single product, with its falling apart at kT/h). They're forward rates, in the limit of high pressure, with any complex in a steady state. An error of 10 kJ/mol changes one eightfold at 300 °C. The shared entropies' error can be tenfold too, and isn't in the spread."}, "known_errors": ["Against measurements on small molecules, ωB97M-V missed three of our five marks. Its reaction enthalpies are off by 7 kJ/mol on average (8%) in 27 cases with no transition metal, which passed, and by 20 (24%) in 14 with one, which missed. Its 16 rates of abstraction are off threefold on average, which passed. Its 12 other rates are off twentyfold, and their changes between like cases by 106%, which missed. The worst are its only two of transition metals: Ti(NMe2)4 with NH3 is ten million times too slow, for no known reason, and Fe(CO)4 with H2, which changes spin, 20,000 times too fast. Its 20 activation energies are off by 7 kJ/mol (42%), which missed. In that order CCSD(T), which lacks that Ti case, is off by 6%, 16%, elevenfold, eightfold and 21%. Four more cases have no calculated rate. Nearly all the rates are of silanes and germanes, and none is of Mo, W, Ru, Rh or Ir, nor of an exchange between centres, a silylation, an addition to an oxo or a transfer of O.", "In 47 random cases with a rate, most of them small, a separate search from other random starts gave one over ten times higher in 1 (2%), by 300,000 times, and over ten times lower in 2.", "DFT refines only the potential's lowest saddle for a stage, unless that fails. "], "molecules": {"TaH2(CH3)Cl2": {"spin": "singlet", "reacting_bonds": ["Ta–C 2.12 Å, order 1.11"], "charges_e": ["Ta +0.59"], "dipole_D": 1.86, "symmetry_number": 2}, "BH3": {"spin": "singlet", "reacting_bonds": ["B–H 1.20 Å, order 0.98"], "charges_e": ["B +0.18"], "dipole_D": 0.0, "symmetry_number": 6}, "TaH3Cl2": {"spin": "singlet", "reacting_bonds": ["Ta–H 1.73 Å, order 0.95"], "charges_e": ["Ta +0.52"], "dipole_D": 1.25, "symmetry_number": 2}, "BH2CH3": {"spin": "singlet", "reacting_bonds": ["B–C 1.56 Å, order 1.16"], "charges_e": ["B +0.18"], "dipole_D": 0.71, "symmetry_number": 1}}, "reaction_enthalpy_at_298_K_kJ_mol": {"ωB97M-V": -20.2, "PW6B95-D3(BJ)": -14.6, "PBE0-D3(BJ)": -18.6, "r²SCAN-D4": -10.8, "CCSD(T)": -16.5, "range": "9.4 kJ/mol, 58% of their mean size", "signs": "agree"}, "of_which_zero_point_kJ_mol": 2.4, "reaction_entropy_at_298_K_J_mol_K": 22.0, "ωB97M-V_reaction_free_energy_at_1_bar_kJ_mol": {"100 °C": -28.9, "200 °C": -31.7, "300 °C": -34.5, "400 °C": -37.4}, "paths": [{"whole_spin": "singlet", "tries": 64, "path": "The lowest found. A lower one may exist.", "stages": [{"no_barrier": "On the potential the free reactants can fall together into the products' complex with no barrier. ωB97X-D3(BJ) single points at 23 places on that approach, from +1 to -150 kJ/mol over those molecules in their lowest spins, show none over 4 kJ/mol, though one between two of them wouldn't show, and that functional and basis tend to bind more than ωB97M-V does."}], "lowest_complexes_found": [{"what": "the products' complex", "enthalpy_over_the_free_reactants_at_298_K_kJ_mol": {"ωB97M-V": -198.7, "PW6B95-D3(BJ)": -214.1, "PBE0-D3(BJ)": -222.3, "r²SCAN-D4": -210.8, "range": "23.6 kJ/mol, 11% of their mean size", "signs": "agree"}, "entropy_at_298_K_J_mol_K": -165.9, "parting": ["Ta–C 3.77 Å, order 0.00", "B–H 1.28 Å, order 0.58"], "forming": ["Ta–H 1.95 Å, order 0.37", "B–C 1.57 Å, order 1.25"], "other_bonds_between_the_two": ["Ta–B 2.20 Å, order 0.62", "Ta–H 1.98 Å, order 0.35", "Ta–H 1.98 Å, order 0.35"], "charge_on_the_first_reactants_atoms_e": 0.0}, {"what": "the reactants' complex", "enthalpy_over_the_free_reactants_at_298_K_kJ_mol": {"ωB97M-V": -156.8, "PW6B95-D3(BJ)": -169.9, "PBE0-D3(BJ)": -175.3, "r²SCAN-D4": -169.0, "range": "18.5 kJ/mol, 11% of their mean size", "signs": "agree"}, "entropy_at_298_K_J_mol_K": -160.7, "parting": ["Ta–C 2.15 Å, order 1.15", "B–H 1.26 Å, order 0.62"], "forming": ["Ta–H 2.02 Å, order 0.32", "B–C 3.20 Å, order 0.00"], "other_bonds_between_the_two": ["Ta–B 2.26 Å, order 0.60", "Ta–H 2.17 Å, order 0.22", "H–B 1.26 Å, order 0.62"], "charge_on_the_first_reactants_atoms_e": 0.11}]}], "rates": {"no_saddle": "The methods enter only by the reaction's free energy, so their agreement says nothing of the rate's error.", "°C": [100, 200, 300, 400], "log10_rate_constant_cm3_per_molecule_and_s": {"hard spheres": [-9.2, -9.2, -9.1, -9.1]}, "ωB97M-V_log10_chance_per_collision": [0.0, 0.0, 0.0, 0.0], "ωB97M-V_limited_at_300_°C_by": "the reactants' meeting, so this is only a ceiling, and the need to line up can make the real rate far lower"}, "doubts": ["Some of these results are doubtful; see the notes after them."], "notes_on_the_results": {"doubts": ["At 100 °C and 1 bar a complex's free energy in ωB97M-V is 108 kJ/mol under both the free reactants' and the products'. So once collisions have cooled it the pair can be held there, and the products may come far more slowly than this rate, which counts only free reactants."]}, "run_times": ["search over shapes, conformers and spins, with the learned potential OrbMol-v2, 4 runs (4 to 9 atoms): 12 to 25 s each on 4 vCPUs (AMD EPYC, Intel Xeon).", "ωB97X-D3(BJ) relaxations and vibrations, and single points in four functionals, in PySCF, 3 runs (6 to 9 atoms): 126 to 526 s each on 8 vCPUs (AMD EPYC, Intel Xeon).", "search for forms with the ligands in other places, with the learned potential OrbMol-v2, 2 runs (6 to 9 atoms): 18 to 32 s each on 4 vCPUs (AMD EPYC, Intel Xeon).", "ωB97X-D3(BJ) relaxations and vibrations, and single points in four functionals, in PySCF, 3 runs (4 to 7 atoms): 14 to 171 s each on 4 vCPUs (AMD EPYC, Intel Xeon).", "search for a reaction's path, with the learned potential OrbMol-v2 (13 atoms): 352 s on 16 vCPUs (AMD EPYC).", "ωB97X-D3(BJ) single points along a path, in PySCF (13 atoms): 188 s on 8 vCPUs (Intel Xeon).", "ωB97X-D3(BJ) relaxation of a complex, its vibrations, and single points in four functionals, in PySCF, 2 runs (13 atoms): 494 to 754 s each on 8 vCPUs (AMD EPYC, Intel Xeon).", "CCSD(T) in a triple-zeta basis, and MP2 in that and a quadruple-zeta one, in PySCF, 2 runs (6 to 9 atoms): 83 to 543 s each on 8 vCPUs (AMD EPYC).", "CCSD(T) in a triple-zeta basis, and MP2 in that and a quadruple-zeta one, in PySCF, 2 runs (4 to 7 atoms): 5 to 24 s each on 4 vCPUs (AMD EPYC)."]}